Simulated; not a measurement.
{"series": "Diffusion of Al along grain boundaries of W (bcc)", "what_changes": "the boundary", "about": "These values are gathered from the members' own records, and the series may have further members that aren't given here. A pair of members is compared in the methods that have both. The methods disagree on it if two put it in opposite orders, each by more than any stated margin, and it's otherwise too close to tell if one is within that margin. Signs are counted likewise. A percentage is null where the mean size is within the margin. Agreement between methods doesn't show that they're right.", "quantities": [{"quantity": "activation energy in the easiest direction, in eV", "methods_and_checks": ["r²SCAN forms and saddles in the DFT code, from a learned potential's search, with the other methods as single points on those structures, scaled to their own lattices. They're at 0 K, with one defect in a small periodic cell. Each activation energy counts from the lowest state in its own cell, so a boundary that binds the mover can have a higher one than the crystal and still carry more. H, B, C, N and O were made to travel only as interstitials. This sort missed its lab check, of activation energies in metals. Differences between guests in one metal were off by 0.41 eV, or 148% of their measured size. Differences between metals' self-diffusion were off by 0.50 eV, or 54% of their measured size. Most guests' measurements are of the triple product, which includes segregation, and were compared with the route's top over the guest in the perfect crystal. The median of three of our higher-energy boundaries stood for a polycrystal. Each was taken in its easiest direction, though a real polycrystal needs the harder ones too."], "members": [{"member": "Σ3 (112)[1-10] symmetric tilt boundary", "r²SCAN": 4.75, "PBEsol": 4.56, "RPBE": 4.29}, {"member": "Σ5 (310)[001] symmetric tilt boundary", "r²SCAN": 3.49, "PBEsol": 3.1, "RPBE": 3.08}, {"member": "Σ3 (111)[1-10] symmetric tilt boundary", "r²SCAN": 2.27, "PBEsol": 2.2, "RPBE": 2.06}, {"member": "Σ9 (114)[1-10] symmetric tilt boundary", "r²SCAN": 2.56, "PBEsol": 2.48, "RPBE": 2.37}, {"member": "Σ5 (210)[001] symmetric tilt boundary", "note": "For Al in place of W, with one W vacancy, at the boundary: in this narrow cell it can travel through its periodic image, by a closed row of displaced atoms or by leaving a part of itself behind, which is no lone defect's route. Such forms, and the hops whose proposed paths do so, were set aside. For Al as an interstitial, or on a site beside an interstitial W atom, at the boundary: in this narrow cell it can travel through its periodic image, by a closed row of displaced atoms or by leaving a part of itself behind, which is no lone defect's route. Such forms, and the hops whose proposed paths do so, were set aside. For Al as an interstitial, or on a site beside an interstitial W atom, at the boundary: at its highest point along [001] the two sides have sheared by 0.5 Å, which one defect couldn't do to a wide boundary, so that barrier may depend on the cell's width. For Al as an interstitial, or on a site beside an interstitial W atom, at the boundary: its highest hop along [001] moves 3 atoms at once, by 5.9 Å in all, in a cell only 7.1 Å wide, so its barrier may depend on that width.", "r²SCAN": 3.36, "PBEsol": 3.46, "RPBE": 3.28}], "agreement": {"margin": 0.05, "all methods": {"on_each_member's_sign": {"agree": 5, "disagree": 0}, "on_each_pair's_order": {"agree": 9, "disagree": 1}}, "PBEsol against r²SCAN": {"on_each_member's_sign": {"agree": 5, "disagree": 0}, "on_each_pair's_order": {"agree": 9, "disagree": 1}, "mean_difference": -0.126, "mean_absolute_difference_as_percent_of_the_mean_size": 5.1, "mean_absolute_difference_in_changes_between_members_as_percent_of_their_mean_size": 18.7}, "RPBE against r²SCAN": {"on_each_member's_sign": {"agree": 5, "disagree": 0}, "on_each_pair's_order": {"agree": 9, "disagree": 1}, "mean_difference": -0.27, "mean_absolute_difference_as_percent_of_the_mean_size": 8.2, "mean_absolute_difference_in_changes_between_members_as_percent_of_their_mean_size": 16.6}}}, {"quantity": "segregation energy of the lowest state, in eV (negative where it's bound)", "methods_and_checks": ["r²SCAN forms and saddles in the DFT code, from a learned potential's search, with the other methods as single points on those structures, scaled to their own lattices. They're at 0 K, with one defect in a small periodic cell. Each activation energy counts from the lowest state in its own cell, so a boundary that binds the mover can have a higher one than the crystal and still carry more. H, B, C, N and O were made to travel only as interstitials. This sort missed its lab check, of activation energies in metals. Differences between guests in one metal were off by 0.41 eV, or 148% of their measured size. Differences between metals' self-diffusion were off by 0.50 eV, or 54% of their measured size. Most guests' measurements are of the triple product, which includes segregation, and were compared with the route's top over the guest in the perfect crystal. The median of three of our higher-energy boundaries stood for a polycrystal. Each was taken in its easiest direction, though a real polycrystal needs the harder ones too."], "members": [{"member": "Σ3 (112)[1-10] symmetric tilt boundary", "r²SCAN": -0.19, "PBEsol": -0.12, "RPBE": -0.14}, {"member": "Σ5 (310)[001] symmetric tilt boundary", "r²SCAN": -0.41, "PBEsol": -0.36, "RPBE": -0.36}, {"member": "Σ3 (111)[1-10] symmetric tilt boundary", "r²SCAN": -0.44, "PBEsol": -0.31, "RPBE": -0.33}, {"member": "Σ9 (114)[1-10] symmetric tilt boundary", "r²SCAN": -0.74, "PBEsol": -0.63, "RPBE": -0.61}, {"member": "Σ5 (210)[001] symmetric tilt boundary", "note": "For Al in place of W, with one W vacancy, at the boundary: in this narrow cell it can travel through its periodic image, by a closed row of displaced atoms or by leaving a part of itself behind, which is no lone defect's route. Such forms, and the hops whose proposed paths do so, were set aside. For Al as an interstitial, or on a site beside an interstitial W atom, at the boundary: in this narrow cell it can travel through its periodic image, by a closed row of displaced atoms or by leaving a part of itself behind, which is no lone defect's route. Such forms, and the hops whose proposed paths do so, were set aside. For Al as an interstitial, or on a site beside an interstitial W atom, at the boundary: at its highest point along [001] the two sides have sheared by 0.5 Å, which one defect couldn't do to a wide boundary, so that barrier may depend on the cell's width. For Al as an interstitial, or on a site beside an interstitial W atom, at the boundary: its highest hop along [001] moves 3 atoms at once, by 5.9 Å in all, in a cell only 7.1 Å wide, so its barrier may depend on that width.", "r²SCAN": -0.91, "PBEsol": -0.76, "RPBE": -0.82}], "agreement": {"margin": 0.05, "all methods": {"on_each_member's_sign": {"agree": 5, "disagree": 0}, "on_each_pair's_order": {"agree": 9, "disagree": 0, "too_close_to_tell": 1}}, "PBEsol against r²SCAN": {"on_each_member's_sign": {"agree": 5, "disagree": 0}, "on_each_pair's_order": {"agree": 9, "disagree": 0, "too_close_to_tell": 1}, "mean_difference": 0.102, "mean_absolute_difference_as_percent_of_the_mean_size": 19.0, "mean_absolute_difference_in_changes_between_members_as_percent_of_their_mean_size": 14.7}, "RPBE against r²SCAN": {"on_each_member's_sign": {"agree": 5, "disagree": 0}, "on_each_pair's_order": {"agree": 9, "disagree": 0, "too_close_to_tell": 1}, "mean_difference": 0.086, "mean_absolute_difference_as_percent_of_the_mean_size": 16.0, "mean_absolute_difference_in_changes_between_members_as_percent_of_their_mean_size": 12.4}}}, {"quantity": "activation energy in the easiest direction less the perfect crystal's, in eV", "methods_and_checks": ["r²SCAN forms and saddles in the DFT code, from a learned potential's search, with the other methods as single points on those structures, scaled to their own lattices. They're at 0 K, with one defect in a small periodic cell. Each activation energy counts from the lowest state in its own cell, so a boundary that binds the mover can have a higher one than the crystal and still carry more. H, B, C, N and O were made to travel only as interstitials. This sort missed its lab check, of activation energies in metals. Differences between guests in one metal were off by 0.41 eV, or 148% of their measured size. Differences between metals' self-diffusion were off by 0.50 eV, or 54% of their measured size. Most guests' measurements are of the triple product, which includes segregation, and were compared with the route's top over the guest in the perfect crystal. The median of three of our higher-energy boundaries stood for a polycrystal. Each was taken in its easiest direction, though a real polycrystal needs the harder ones too."], "members": [{"member": "Σ3 (112)[1-10] symmetric tilt boundary", "r²SCAN": -0.76, "PBEsol": -0.66, "RPBE": -0.63}, {"member": "Σ5 (310)[001] symmetric tilt boundary", "r²SCAN": -2.02, "PBEsol": -2.12, "RPBE": -1.84}, {"member": "Σ3 (111)[1-10] symmetric tilt boundary", "r²SCAN": -3.24, "PBEsol": -3.01, "RPBE": -2.86}, {"member": "Σ9 (114)[1-10] symmetric tilt boundary", "r²SCAN": -2.94, "PBEsol": -2.73, "RPBE": -2.55}, {"member": "Σ5 (210)[001] symmetric tilt boundary", "note": "For Al in place of W, with one W vacancy, at the boundary: in this narrow cell it can travel through its periodic image, by a closed row of displaced atoms or by leaving a part of itself behind, which is no lone defect's route. Such forms, and the hops whose proposed paths do so, were set aside. For Al as an interstitial, or on a site beside an interstitial W atom, at the boundary: in this narrow cell it can travel through its periodic image, by a closed row of displaced atoms or by leaving a part of itself behind, which is no lone defect's route. Such forms, and the hops whose proposed paths do so, were set aside. For Al as an interstitial, or on a site beside an interstitial W atom, at the boundary: at its highest point along [001] the two sides have sheared by 0.5 Å, which one defect couldn't do to a wide boundary, so that barrier may depend on the cell's width. For Al as an interstitial, or on a site beside an interstitial W atom, at the boundary: its highest hop along [001] moves 3 atoms at once, by 5.9 Å in all, in a cell only 7.1 Å wide, so its barrier may depend on that width.", "r²SCAN": -2.14, "PBEsol": -1.75, "RPBE": -1.65}], "agreement": {"margin": 0.05, "all methods": {"on_each_member's_sign": {"agree": 5, "disagree": 0}, "on_each_pair's_order": {"agree": 9, "disagree": 1}}, "PBEsol against r²SCAN": {"on_each_member's_sign": {"agree": 5, "disagree": 0}, "on_each_pair's_order": {"agree": 9, "disagree": 1}, "mean_difference": 0.166, "mean_absolute_difference_as_percent_of_the_mean_size": 9.3, "mean_absolute_difference_in_changes_between_members_as_percent_of_their_mean_size": 18.9}, "RPBE against r²SCAN": {"on_each_member's_sign": {"agree": 5, "disagree": 0}, "on_each_pair's_order": {"agree": 9, "disagree": 1}, "mean_difference": 0.314, "mean_absolute_difference_as_percent_of_the_mean_size": 14.1, "mean_absolute_difference_in_changes_between_members_as_percent_of_their_mean_size": 15.8}}}, {"quantity": "activation energy of that mover's dilute flux in the easiest direction less the perfect crystal's, in eV (with the segregation energy counted)", "methods_and_checks": ["r²SCAN forms and saddles in the DFT code, from a learned potential's search, with the other methods as single points on those structures, scaled to their own lattices. They're at 0 K, with one defect in a small periodic cell. Each activation energy counts from the lowest state in its own cell, so a boundary that binds the mover can have a higher one than the crystal and still carry more. H, B, C, N and O were made to travel only as interstitials. This sort missed its lab check, of activation energies in metals. Differences between guests in one metal were off by 0.41 eV, or 148% of their measured size. Differences between metals' self-diffusion were off by 0.50 eV, or 54% of their measured size. Most guests' measurements are of the triple product, which includes segregation, and were compared with the route's top over the guest in the perfect crystal. The median of three of our higher-energy boundaries stood for a polycrystal. Each was taken in its easiest direction, though a real polycrystal needs the harder ones too."], "members": [{"member": "Σ3 (112)[1-10] symmetric tilt boundary", "r²SCAN": -0.94, "PBEsol": -0.77, "RPBE": -0.77}, {"member": "Σ5 (310)[001] symmetric tilt boundary", "r²SCAN": -2.43, "PBEsol": -2.48, "RPBE": -2.21}, {"member": "Σ3 (111)[1-10] symmetric tilt boundary", "r²SCAN": -3.67, "PBEsol": -3.32, "RPBE": -3.19}, {"member": "Σ9 (114)[1-10] symmetric tilt boundary", "r²SCAN": -3.68, "PBEsol": -3.36, "RPBE": -3.16}, {"member": "Σ5 (210)[001] symmetric tilt boundary", "note": "For Al in place of W, with one W vacancy, at the boundary: in this narrow cell it can travel through its periodic image, by a closed row of displaced atoms or by leaving a part of itself behind, which is no lone defect's route. Such forms, and the hops whose proposed paths do so, were set aside. For Al as an interstitial, or on a site beside an interstitial W atom, at the boundary: in this narrow cell it can travel through its periodic image, by a closed row of displaced atoms or by leaving a part of itself behind, which is no lone defect's route. Such forms, and the hops whose proposed paths do so, were set aside. For Al as an interstitial, or on a site beside an interstitial W atom, at the boundary: at its highest point along [001] the two sides have sheared by 0.5 Å, which one defect couldn't do to a wide boundary, so that barrier may depend on the cell's width. For Al as an interstitial, or on a site beside an interstitial W atom, at the boundary: its highest hop along [001] moves 3 atoms at once, by 5.9 Å in all, in a cell only 7.1 Å wide, so its barrier may depend on that width.", "r²SCAN": -3.05, "PBEsol": -2.52, "RPBE": -2.47}], "agreement": {"margin": 0.05, "all methods": {"on_each_member's_sign": {"agree": 5, "disagree": 0}, "on_each_pair's_order": {"agree": 8, "disagree": 0, "too_close_to_tell": 2}}, "PBEsol against r²SCAN": {"on_each_member's_sign": {"agree": 5, "disagree": 0}, "on_each_pair's_order": {"agree": 8, "disagree": 0, "too_close_to_tell": 2}, "mean_difference": 0.264, "mean_absolute_difference_as_percent_of_the_mean_size": 10.3, "mean_absolute_difference_in_changes_between_members_as_percent_of_their_mean_size": 19.9}, "RPBE against r²SCAN": {"on_each_member's_sign": {"agree": 5, "disagree": 0}, "on_each_pair's_order": {"agree": 9, "disagree": 0, "too_close_to_tell": 1}, "mean_difference": 0.394, "mean_absolute_difference_as_percent_of_the_mean_size": 14.3, "mean_absolute_difference_in_changes_between_members_as_percent_of_their_mean_size": 16.7}}}]}